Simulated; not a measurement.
{"subject": "Diffusion of Nb along the (11-22)[1-100] symmetric tilt boundary of Ru (hcp)", "series": ["Solutes and the host's own atoms diffusing along the (11-22)[1-100] symmetric tilt boundary of Ru (hcp), in which the moving element changes", "Diffusion of Nb along grain boundaries of Ru (hcp), in which the boundary changes", "Diffusion of Nb along the (11-22)[1-100] symmetric tilt boundary of metals, in which the host changes"], "method": "Plane-wave PAW r²SCAN, at a cutoff of 450 eV, with no spin–orbit coupling, zero-point energy, tunnelling or entropy. The periodic cell has 176 sites and one defect, 10.1 Å from its images. Its size is fixed, as are the atoms at its second boundary, 12.7 Å away. The perfect crystal's cell has 96 sites, and meshes that are about as dense. A learned potential proposed the defect's forms and the hops between them, some of several atoms at once, within about 4.5 Å of the boundary. An optimiser of ours then relaxed on r²SCAN's forces the forms that might be lowest, and the forms and saddles of the lowest routes, aiming at 0.03 eV/Å, on 4 k-points and with a Gaussian smearing of 0.25 eV. Those runs had no spin. It passed by those of the host's hops that the potential, corrected by the case's DFT results, put about 0.3 eV or more under their route's top. Hops in which atoms pass from site to site in a ring round the cell were left out. Each relaxed hop was traced from end to end, in steps that move no atom by more than about 1 Å, so a short one may have no points but its ends and its top. No frequencies were calculated. Each energy is a single point on 25 k-points, with a search for lower electronic states, extrapolated from a smearing of 0.15 eV. There the program solves a few k-points and interpolates to the rest, and the search's trials take a coarser mesh. The other methods are such single points on r²SCAN's deciding structures, on 25 k-points, scaled to their own volume of Ru: PBEsol (360 eV, lengths × 0.9954) and RPBE (360 eV, lengths × 1.0116). Lengths, charges and moments are r²SCAN's. A route is a chain of hops that carries Nb on without end, at least partly along the named direction, and its migration barrier is its highest point over that defect's lowest form. A guest and its vacancy or extra atom travel together, within about half the cell's width, so routes on which they part are left out. Each activation energy counts from the lowest state in its own cell, so where the boundary binds the mover it can have a higher one than the crystal and still carry more. An activation energy adds the cost of forming that defect from the lowest state of Nb in the same cell, with the host's atoms taken from or given to the perfect crystal.", "known_errors": "In random cases without a gap, a second search, twice as hard and on another potential, changed the easiest direction's value by 0.03 eV on average (2% of the mean value), and by over 0.1 eV in 4 of 32, and the other direction's by 0.02 eV on average (1% of the mean value), and by over 0.1 eV in 3 of 32. In tests, mostly of metals' grain boundaries, a new search in a cell of about twice the area changed the easiest direction's value by 0.15 eV on average (8% of the mean value), and by over 0.1 eV in 7 of 12, and the other direction's by 0.13 eV on average (6% of the mean value), and by over 0.1 eV in 3 of 11. One ordered boundary or interface at 0 K isn't a real one, which is more disordered and has many routes.", "lab_check": "This sort missed its lab check, of activation energies in metals. Differences between guests in one metal were off by 0.41 eV, or 148% of their measured size. Differences between metals' self-diffusion were off by 0.50 eV, or 54% of their measured size. Most guests' measurements are of the triple product, which includes segregation, and were compared with the route's top over the guest in the perfect crystal. The median of three of our higher-energy boundaries stood for a polycrystal. Each was taken in its easiest direction, though a real polycrystal needs the harder ones too.", "clean_boundary": {"method": "r²SCAN", "crystal": "hcp", "disorientation_deg": 64.8, "energy_J_m2": 0.768, "excess_volume_A": 0.13, "work_of_separation_J_m2": 6.07, "roomiest_hole_radius_A": 2.03, "roomiest_hole_radius_in_the_bulk_A": 1.89, "repeat_in_coincidence_cells": 1, "found_by": "A search of 2,347 trials on interatomic potentials, ranked by the learned PET-MAD, varied the grains' slide, the boundary's number of atoms and its repeat, at the crystal's composition. r²SCAN relaxed the lowest candidates, and this is the lowest of those that ended soundly, or the simplest that ties with it."}, "in_the_perfect_crystal": [{"defect": "Nb on a site", "searched": {"PET-MAD": {"starts": 5, "forms": 1}, "r²SCAN": {"forms": 1}}, "forms": [{"form": "A", "Nb": {"neighbours_A": {"Ru": [2.67, 2.67, 2.67, 2.67, 2.68, 2.68, 2.74, 2.74, 2.74, 2.74, 2.74, 2.74]}, "next_atom_beyond_those_A": 3.77, "Voronoi_volume_A3": 14.0, "from_the_nearest_Ru_site_A": 0.0, "Bader_charge_e": 1.32}, "over_the_lowest_form_eV": {"r²SCAN": 0.0}}], "lowest_form_over_the_lowest_state_of_Nb_here_eV": {"r²SCAN": 0.0, "PBEsol": 0.0, "RPBE": 0.0}}, {"defect": "Nb in place of Ru, with one Ru vacancy", "searched": {"PET-MAD": {"starts": 40, "forms": 11, "paths": 45}, "r²SCAN": {"forms": 5, "paths": 3, "further_tops_looked_at": 1}}, "forms": [{"form": "A", "Nb": {"neighbours_A": {"Ru": [2.62, 2.62, 2.65, 2.65, 2.74, 2.74, 2.74, 2.77, 2.77, 2.81, 2.81]}, "next_atom_beyond_those_A": 3.66, "Voronoi_volume_A3": 15.5, "from_the_nearest_Ru_site_A": 0.16, "Bader_charge_e": 1.31}, "emptiest_Ru_site_before_it_was_emptied": {"neighbours_A": {"Ru": [2.64, 2.64, 2.64, 2.64, 2.64, 2.64, 2.7, 2.7, 2.7, 2.7, 2.7, 2.7]}, "next_atom_beyond_those_A": 3.78, "Voronoi_volume_A3": 13.5}, "nearest_atom_to_that_site_now_A": 2.49, "Nb_to_that_A": 2.49, "over_the_lowest_form_eV": {"r²SCAN": 0.0}}, {"form": "B", "Nb": {"neighbours_A": {"Ru": [2.63, 2.63, 2.67, 2.68, 2.68, 2.71, 2.72, 2.72, 2.78, 2.8, 2.87]}, "next_atom_beyond_those_A": 3.65, "Voronoi_volume_A3": 15.4, "from_the_nearest_Ru_site_A": 0.14, "Bader_charge_e": 1.3}, "emptiest_Ru_site_before_it_was_emptied": {"neighbours_A": {"Ru": [2.64, 2.64, 2.64, 2.64, 2.64, 2.64, 2.7, 2.7, 2.7, 2.7, 2.7, 2.7]}, "next_atom_beyond_those_A": 3.78, "Voronoi_volume_A3": 13.5}, "nearest_atom_to_that_site_now_A": 2.57, "Nb_to_that_A": 2.57, "over_the_lowest_form_eV": {"r²SCAN": 0.08}}, {"form": "C", "Nb": {"neighbours_A": {"Ru": [2.67, 2.67, 2.67, 2.68, 2.68, 2.68, 2.73, 2.73, 2.74, 2.74, 2.75, 2.75]}, "next_atom_beyond_those_A": 3.77, "Voronoi_volume_A3": 14.0, "from_the_nearest_Ru_site_A": 0.0, "Bader_charge_e": 1.31}, "emptiest_Ru_site_before_it_was_emptied": {"neighbours_A": {"Ru": [2.64, 2.64, 2.64, 2.64, 2.64, 2.64, 2.7, 2.7, 2.7, 2.7, 2.7, 2.7]}, "next_atom_beyond_those_A": 3.78, "Voronoi_volume_A3": 13.5}, "nearest_atom_to_that_site_now_A": 2.61, "Nb_to_that_A": 4.69, "over_the_lowest_form_eV": {"r²SCAN": 0.17}}], "lowest_form_over_the_lowest_state_of_Nb_here_eV": {"r²SCAN": 2.68, "PBEsol": 2.9, "RPBE": 2.54}, "main_hops": [{"hop": 1, "between_forms": ["B", "B"], "atoms_that_move_A": [["Nb", 2.43]], "Nb_at_the_top": {"neighbours_A": {"Ru": [2.44, 2.47, 2.47, 2.5, 2.91, 2.91, 2.91, 2.91]}, "next_atom_beyond_those_A": 3.51, "Voronoi_volume_A3": 17.3, "Bader_charge_e": 1.3}, "top_over_its_two_ends_eV": {"r²SCAN": [1.36, 1.36]}, "top_over_the_lowest_form_eV": {"r²SCAN": 1.43}}, {"hop": 2, "between_forms": ["B", "one that isn't listed"], "atoms_that_move_A": [["Ru", 2.66]], "Ru_at_the_top": {"neighbours_A": {"Ru": [2.4, 2.45, 2.45, 2.54, 2.8, 2.8, 2.86, 2.86]}, "next_atom_beyond_those_A": 3.41, "Voronoi_volume_A3": 16.8, "Bader_charge_e": 0.06}, "top_over_the_lowest_form_eV": {"r²SCAN": 2.31}}, {"hop": 3, "between_forms": ["B", "C"], "atoms_that_move_A": [["Ru", 2.64]], "Ru_at_the_top": {"neighbours_A": {"Ru": [2.39, 2.44, 2.44, 2.55, 2.81, 2.81, 2.82, 2.82]}, "next_atom_beyond_those_A": 3.47, "Voronoi_volume_A3": 16.8, "Bader_charge_e": 0.06}, "top_over_its_two_ends_eV": {"r²SCAN": [2.29, 2.2]}, "top_over_the_lowest_form_eV": {"r²SCAN": 2.37}}], "lowest_route_in_any_direction": {"hops_in_a_repeat": 6, "repeat_A": 2.7, "highest_hop": 3, "migration_barrier_eV": {"r²SCAN": 2.37, "PBEsol": 2.44, "RPBE": 2.18}}}, {"defect": "Nb as an interstitial, or on a site beside an interstitial Ru atom", "not_calculated": "The learned potential put this defect's forms, and any routes that it found, over 1 eV above another's."}], "at_the_boundary": [{"defect": "Nb on a site", "searched": {"PET-MAD": {"starts": 20, "forms": 4}, "r²SCAN": {"forms": 4}}, "forms": [{"form": "A", "Nb": {"height_A": 0.0, "neighbours_A": {"Ru": [2.67, 2.72, 2.72, 2.72, 2.72, 2.74, 2.75, 2.75, 2.75, 2.76, 2.8, 2.8]}, "next_atom_beyond_those_A": 3.76, "Voronoi_volume_A3": 14.8, "from_the_nearest_Ru_site_A": 0.05, "Bader_charge_e": 1.32}, "over_the_lowest_form_eV": {"r²SCAN": 0.0}}], "lowest_form_over_the_lowest_state_of_Nb_here_eV": {"r²SCAN": 0.0, "PBEsol": 0.0, "RPBE": 0.0}}, {"defect": "Nb in place of Ru, with one Ru vacancy", "searched": {"PET-MAD": {"starts": 164, "forms": 135, "paths": 441}, "r²SCAN": {"forms": 12, "paths": 11, "further_tops_looked_at": 10}}, "forms": [{"form": "A", "Nb": {"height_A": 0.82, "neighbours_A": {"Ru": [2.58, 2.59, 2.67, 2.72, 2.72, 2.83, 2.85, 2.92, 2.93, 3.02]}, "next_atom_beyond_those_A": 3.25, "Voronoi_volume_A3": 17.3, "from_the_nearest_Ru_site_A": 0.44, "Bader_charge_e": 1.33}, "emptiest_Ru_site_before_it_was_emptied": {"height_A": 1.25, "neighbours_A": {"Ru": [2.5, 2.61, 2.63, 2.65, 2.65, 2.67, 2.67, 2.67, 2.68, 2.75, 2.76]}, "next_atom_beyond_those_A": 3.64, "Voronoi_volume_A3": 13.8}, "nearest_atom_to_that_site_now_A": 2.07, "Nb_to_that_A": 2.07, "over_the_lowest_form_eV": {"r²SCAN": 0.0}}, {"form": "B", "Nb": {"height_A": 1.19, "neighbours_A": {"Ru": [2.49, 2.61, 2.62, 2.65, 2.72, 2.81, 2.81, 2.84, 2.84, 2.84]}, "next_atom_beyond_those_A": 3.34, "Voronoi_volume_A3": 16.2, "from_the_nearest_Ru_site_A": 0.23, "Bader_charge_e": 1.3}, "emptiest_Ru_site_before_it_was_emptied": {"height_A": 1.25, "neighbours_A": {"Ru": [2.5, 2.61, 2.63, 2.65, 2.65, 2.67, 2.67, 2.67, 2.68, 2.75, 2.76]}, "next_atom_beyond_those_A": 3.64, "Voronoi_volume_A3": 13.8}, "nearest_atom_to_that_site_now_A": 2.38, "Nb_to_that_A": 2.43, "over_the_lowest_form_eV": {"r²SCAN": 0.18}}, {"form": "C", "Nb": {"height_A": 0.04, "neighbours_A": {"Ru": [2.64, 2.66, 2.68, 2.69, 2.72, 2.73, 2.76, 2.79, 2.81, 2.84, 2.85]}, "next_atom_beyond_those_A": 3.76, "Voronoi_volume_A3": 15.7, "from_the_nearest_Ru_site_A": 0.08, "Bader_charge_e": 1.29}, "emptiest_Ru_site_before_it_was_emptied": {"height_A": 1.25, "neighbours_A": {"Ru": [2.5, 2.61, 2.63, 2.65, 2.65, 2.67, 2.67, 2.67, 2.68, 2.75, 2.76]}, "next_atom_beyond_those_A": 3.64, "Voronoi_volume_A3": 13.8}, "nearest_atom_to_that_site_now_A": 2.41, "Nb_to_that_A": 2.59, "over_the_lowest_form_eV": {"r²SCAN": 0.25}}, {"form": "D", "Nb": {"height_A": 1.21, "neighbours_A": {"Ru": [2.52, 2.61, 2.61, 2.66, 2.73, 2.73, 2.74, 2.8, 2.86, 2.92]}, "next_atom_beyond_those_A": 3.34, "Voronoi_volume_A3": 16.0, "from_the_nearest_Ru_site_A": 0.24, "Bader_charge_e": 1.3}, "emptiest_Ru_site_before_it_was_emptied": {"height_A": 1.25, "neighbours_A": {"Ru": [2.5, 2.61, 2.63, 2.65, 2.65, 2.67, 2.67, 2.67, 2.68, 2.75, 2.76]}, "next_atom_beyond_those_A": 3.64, "Voronoi_volume_A3": 13.8}, "nearest_atom_to_that_site_now_A": 2.36, "Nb_to_that_A": 2.42, "over_the_lowest_form_eV": {"r²SCAN": 0.26}}, {"form": "E", "Nb": {"height_A": 1.2, "neighbours_A": {"Ru": [2.51, 2.67, 2.67, 2.68, 2.69, 2.7, 2.71, 2.72, 2.73, 2.74, 2.8]}, "next_atom_beyond_those_A": 3.6, "Voronoi_volume_A3": 14.4, "from_the_nearest_Ru_site_A": 0.06, "Bader_charge_e": 1.28}, "emptiest_Ru_site_before_it_was_emptied": {"height_A": 1.25, "neighbours_A": {"Ru": [2.5, 2.61, 2.63, 2.65, 2.65, 2.67, 2.67, 2.67, 2.68, 2.75, 2.76]}, "next_atom_beyond_those_A": 3.64, "Voronoi_volume_A3": 13.8}, "nearest_atom_to_that_site_now_A": 2.36, "Nb_to_that_A": 3.6, "over_the_lowest_form_eV": {"r²SCAN": 0.68}}, {"form": "F", "Nb": {"height_A": 1.13, "neighbours_A": {"Ru": [2.48, 2.6, 2.7, 2.75, 2.75, 2.76, 2.76, 2.76, 2.78, 2.8]}, "next_atom_beyond_those_A": 3.43, "Voronoi_volume_A3": 16.0, "from_the_nearest_Ru_site_A": 0.19, "Bader_charge_e": 1.29}, "emptiest_Ru_site_before_it_was_emptied": {"height_A": 0.0, "neighbours_A": {"Ru": [2.65, 2.65, 2.67, 2.67, 2.69, 2.69, 2.73, 2.73, 2.75, 2.75, 2.76, 2.76]}, "next_atom_beyond_those_A": 3.81, "Voronoi_volume_A3": 14.2}, "nearest_atom_to_that_site_now_A": 2.51, "Nb_to_that_A": 2.51, "over_the_lowest_form_eV": {"r²SCAN": 0.7}}], "lowest_form_over_the_lowest_state_of_Nb_here_eV": {"r²SCAN": 1.98, "PBEsol": 2.15, "RPBE": 1.89}, "main_hops": [{"hop": 1, "between_forms": ["B", "D"], "atoms_that_move_A": [["Nb", 2.2]], "Nb_at_the_top": {"height_A": 1.09, "neighbours_A": {"Ru": [2.47, 2.5, 2.53, 2.63, 2.64, 2.89, 2.97, 3.06, 3.09]}, "next_atom_beyond_those_A": 3.3, "Voronoi_volume_A3": 17.3, "Bader_charge_e": 1.31}, "top_over_its_two_ends_eV": {"r²SCAN": [0.51, 0.43]}, "top_over_the_lowest_form_eV": {"r²SCAN": 0.69}}, {"hop": 2, "between_forms": ["A", "E"], "atoms_that_move_A": [["Ru", 2.57]], "Ru_at_the_top": {"height_A": 1.11, "neighbours_A": {"Ru": [2.45, 2.51, 2.53, 2.66, 2.79, 2.95, 3.03], "Nb": [2.5]}, "next_atom_beyond_those_A": 3.11, "Voronoi_volume_A3": 16.7, "Bader_charge_e": -0.1}, "top_over_its_two_ends_eV": {"r²SCAN": [1.69, 1.01]}, "top_over_the_lowest_form_eV": {"r²SCAN": 1.69}}, {"hop": 3, "between_forms": ["C", "F"], "atoms_that_move_A": [["Nb", 2.43]], "Nb_at_the_top": {"height_A": 0.69, "neighbours_A": {"Ru": [2.42, 2.43, 2.47, 2.55]}, "next_atom_beyond_those_A": 2.92, "Voronoi_volume_A3": 18.0, "Bader_charge_e": 1.26}, "top_over_its_two_ends_eV": {"r²SCAN": [1.59, 1.14]}, "top_over_the_lowest_form_eV": {"r²SCAN": 1.84}}, {"hop": 4, "between_forms": ["E", "F"], "atoms_that_move_A": [["Ru", 2.73]], "Ru_at_the_top": {"height_A": 0.62, "neighbours_A": {"Ru": [2.35, 2.44, 2.51, 2.76, 2.79, 2.94], "Nb": [2.93]}, "next_atom_beyond_those_A": 3.01, "Voronoi_volume_A3": 17.6, "Bader_charge_e": 0.04}, "top_over_its_two_ends_eV": {"r²SCAN": [1.55, 1.53]}, "top_over_the_lowest_form_eV": {"r²SCAN": 2.23}}], "lowest_route_along_[1-100]": {"hops_in_a_repeat": 18, "repeat_A": {"[1-100]": 4.68, "[11-2-3]": 5.05}, "highest_hop": 4, "migration_barrier_eV": {"r²SCAN": 2.23, "PBEsol": 2.33, "RPBE": 2.05}}, "lowest_route_along_[11-2-3]": {"hops_in_a_repeat": 10, "repeat_A": {"[1-100]": 0.0, "[11-2-3]": 5.05}, "highest_hop": 2, "migration_barrier_eV": {"r²SCAN": 1.69, "PBEsol": 1.72, "RPBE": 1.53}}}, {"defect": "Nb as an interstitial, or on a site beside an interstitial Ru atom", "not_calculated": "The learned potential put this defect's forms, and any routes that it found, over 1 eV above another's."}], "result": {"in the perfect crystal": {"carried_in_r²SCAN_by": "Nb in place of Ru, with one Ru vacancy", "activation_energy_eV": {"r²SCAN": 5.06, "PBEsol": 5.34, "RPBE": 4.72}}, "along [1-100]": {"carried_in_r²SCAN_by": "Nb in place of Ru, with one Ru vacancy", "activation_energy_eV": {"r²SCAN": 4.21, "PBEsol": 4.47, "RPBE": 3.93}}, "along [11-2-3]": {"carried_in_r²SCAN_by": "Nb in place of Ru, with one Ru vacancy", "activation_energy_eV": {"r²SCAN": 3.67, "PBEsol": 3.87, "RPBE": 3.42}}, "segregation_energy_eV_negative_if_bound": {"r²SCAN": -0.35, "PBEsol": -0.37, "RPBE": -0.32}, "easiest_top_over_the_lowest_state_in_the_perfect_crystal_eV": {"r²SCAN": 3.32, "PBEsol": 3.5, "RPBE": 3.1}, "easiest_direction_less_the_perfect_crystal_eV": {"r²SCAN": -1.39, "PBEsol": -1.47, "RPBE": -1.3}, "agreement": "The methods agree on the sign. In r²SCAN, PBEsol and RPBE the activation energy is lower along the boundary. They span 0.17 eV, or 12% of the largest.", "with_the_segregation_energy_counted": {"about": "That difference plus the segregation energy is the change in the activation energy of the flux of Nb, while it's dilute and in equilibrium with the perfect crystal. A strongly bound one soon fills its sites, and then gains less.", "easiest_direction_less_the_perfect_crystal_eV": {"r²SCAN": -1.74, "PBEsol": -1.83, "RPBE": -1.62}, "agreement": "The methods agree on the sign. In r²SCAN, PBEsol and RPBE that flux has a lower activation energy along the boundary. They span 0.21 eV, or 11% of the largest."}, "log10_rates": {"about": "The common logarithm of (kT/h) exp(−E/kT), per second, with that activation energy as E. The prefactor is assumed, and entropies and correlation are left out, so it may be off by a few powers of ten.", "at_100_C": {"easiest direction": {"r²SCAN": -36.7, "PBEsol": -39.4, "RPBE": -33.3, "spread": 6.1}, "perfect crystal": {"r²SCAN": -55.4, "PBEsol": -59.2, "RPBE": -50.9, "spread": 8.3}}, "at_400_C": {"easiest direction": {"r²SCAN": -14.3, "PBEsol": -15.8, "RPBE": -12.5, "spread": 3.3}, "perfect crystal": {"r²SCAN": -24.7, "PBEsol": -26.8, "RPBE": -22.2, "spread": 4.6}}}}, "structures": {"of": "Nb in place of Ru, with one Ru vacancy, at the boundary, relaxed in r²SCAN", "cell_A": [[9.3673, 5.0477, 0.0], [0.0, 10.0955, 0.0], [0.0, 0.0, 25.3809]], "boundary_at_z_A": 12.69, "symbols": "Ru Ru Ru Ru Ru Ru Ru Ru Ru Ru Ru Ru Ru Ru Ru Ru Ru Ru Ru Ru Ru Ru Ru Ru Ru Ru Ru Ru Ru Ru Ru Ru Ru Ru Ru Ru Ru Ru Ru Ru Ru Ru Ru Ru Ru Ru Ru Ru Ru Ru Ru Ru Ru Ru Ru Ru Ru Ru Ru Ru Ru Ru Ru Ru Ru Ru Ru Ru Ru Ru Ru Ru Ru Ru Ru Ru Ru Ru Ru Ru Ru Ru Ru Ru Ru Ru Ru Ru Ru Ru Ru Ru Ru Ru Ru Ru Ru Ru Ru Ru Ru Ru Ru Ru Ru Ru Ru Ru Ru Ru Ru Ru Ru Ru Ru Ru Ru Ru Ru Ru Ru Ru Ru Ru Ru Ru Ru Ru Ru Ru Ru Ru Ru Ru Ru Ru Ru Ru Ru Ru Ru Ru Ru Ru Ru Ru Ru Ru Ru Ru Ru Ru Ru Ru Ru Ru Ru Ru Ru Ru Ru Ru Ru Ru Ru Ru Ru Ru Ru Ru Ru Ru Ru Ru Nb", "lowest_form_A": [[0.76, 2.33, 0.0], [1.58, 4.86, 0.0], [3.11, 3.06, 1.25], [3.92, 0.54, 1.25], [3.11, 3.06, 24.13], [3.92, 0.54, 24.13], [0.76, 7.38, 0.0], [1.58, 9.9, 0.0], [3.11, 8.11, 1.25], [3.92, 5.59, 1.25], [3.11, 8.11, 24.13], [3.92, 5.59, 24.13], [5.45, 7.38, 0.0], [6.26, 9.9, 0.0], [7.79, 8.11, 1.25], [8.6, 5.59, 1.25], [7.79, 8.11, 24.13], [8.6, 5.59, 24.13], [5.45, 12.43, 0.0], [6.26, 14.95, 0.0], [7.79, 13.16, 1.25], [8.6, 10.64, 1.25], [7.79, 13.16, 24.13], [8.6, 10.64, 24.13], [1.58, 1.25, 2.33], [0.76, 3.77, 2.33], [3.9, 1.97, 3.51], [3.12, 4.5, 3.51], [1.56, 2.69, 4.63], [0.78, 0.17, 4.63], [3.9, 3.43, 5.79], [3.12, 0.91, 5.79], [0.77, 1.62, 6.92], [1.56, 4.14, 6.92], [3.11, 2.35, 8.09], [3.9, 4.88, 8.07], [0.79, 3.06, 9.24], [1.57, 0.56, 9.2], [3.9, 1.27, 10.38], [3.1, 3.8, 10.4], [0.74, 4.55, 11.43], [3.97, 2.7, 12.7], [3.13, 0.18, 12.74], [0.79, 4.47, 13.95], [3.08, 3.78, 15.0], [3.92, 1.28, 15.02], [0.81, 3.07, 16.15], [1.58, 0.56, 16.19], [3.13, 2.34, 17.3], [3.91, 4.87, 17.3], [0.78, 1.62, 18.48], [1.56, 4.14, 18.46], [3.91, 3.43, 19.59], [3.13, 0.91, 19.6], [1.57, 2.69, 20.75], [0.79, 0.17, 20.75], [3.91, 1.97, 21.87], [3.12, 4.5, 21.87], [0.76, 3.77, 23.05], [1.58, 1.25, 23.06], [1.58, 6.3, 2.32], [0.76, 8.82, 2.33], [3.9, 7.02, 3.51], [3.12, 9.55, 3.51], [1.56, 7.74, 4.63], [0.78, 5.22, 4.63], [3.9, 8.48, 5.79], [3.12, 5.95, 5.8], [0.78, 6.66, 6.92], [1.56, 9.19, 6.92], [3.12, 7.41, 8.08], [3.89, 9.93, 8.08], [0.78, 8.12, 9.18], [1.56, 5.58, 9.2], [3.92, 6.32, 10.37], [3.1, 8.84, 10.37], [1.58, 7.03, 11.44], [0.76, 9.54, 11.42], [3.92, 7.73, 12.7], [3.1, 5.22, 12.7], [1.57, 7.03, 13.94], [0.83, 9.6, 13.89], [3.12, 8.83, 15.02], [3.92, 6.3, 15.02], [0.78, 8.13, 16.18], [1.57, 5.59, 16.18], [3.13, 7.4, 17.31], [3.91, 9.93, 17.32], [0.79, 6.67, 18.46], [1.57, 9.2, 18.44], [3.91, 8.48, 19.6], [3.13, 5.94, 19.58], [1.57, 7.74, 20.76], [0.79, 5.22, 20.75], [3.91, 7.02, 21.87], [3.12, 9.54, 21.87], [0.76, 8.82, 23.05], [1.58, 6.3, 23.05], [6.26, 6.3, 2.33], [5.44, 8.82, 2.33], [8.59, 7.02, 3.51], [7.8, 9.54, 3.51], [6.24, 7.74, 4.63], [5.46, 5.22, 4.63], [8.59, 8.48, 5.79], [7.8, 5.96, 5.79], [5.46, 6.67, 6.91], [6.24, 9.19, 6.91], [7.8, 7.4, 8.07], [8.58, 9.92, 8.07], [5.45, 8.12, 9.19], [6.25, 5.6, 9.19], [8.57, 6.32, 10.36], [7.78, 8.85, 10.37], [6.24, 7.03, 11.44], [5.45, 9.55, 11.45], [8.53, 7.8, 12.69], [7.8, 5.26, 12.69], [6.26, 7.03, 13.95], [5.47, 9.54, 13.94], [7.8, 8.84, 15.02], [8.62, 6.31, 15.01], [5.46, 8.12, 16.19], [6.29, 5.6, 16.18], [7.82, 7.4, 17.32], [8.6, 9.92, 17.31], [5.47, 6.66, 18.46], [6.26, 9.19, 18.47], [8.6, 8.48, 19.59], [7.81, 5.95, 19.6], [6.25, 7.74, 20.75], [5.47, 5.22, 20.75], [8.6, 7.02, 21.88], [7.81, 9.54, 21.87], [5.45, 8.82, 23.05], [6.27, 6.3, 23.05], [6.26, 11.34, 2.33], [5.45, 13.87, 2.33], [8.59, 12.07, 3.51], [7.8, 14.59, 3.51], [6.24, 12.79, 4.63], [5.46, 10.27, 4.63], [8.59, 13.53, 5.78], [7.8, 11.0, 5.79], [5.46, 11.71, 6.91], [6.24, 14.24, 6.91], [7.8, 12.45, 8.07], [8.58, 14.98, 8.07], [5.45, 13.17, 9.19], [6.23, 10.65, 9.2], [8.6, 11.39, 10.36], [7.78, 13.9, 10.37], [6.25, 12.08, 11.44], [5.46, 14.61, 11.45], [8.6, 12.82, 12.71], [7.78, 10.32, 12.68], [6.29, 12.09, 13.95], [5.48, 14.61, 13.94], [7.81, 13.89, 15.02], [8.63, 11.36, 15.0], [5.48, 13.18, 16.19], [6.23, 10.64, 16.18], [7.81, 12.43, 17.3], [8.6, 14.97, 17.31], [5.47, 11.71, 18.47], [6.25, 14.23, 18.47], [8.6, 13.52, 19.59], [7.81, 11.0, 19.59], [6.25, 12.79, 20.75], [5.47, 10.26, 20.75], [8.6, 12.07, 21.87], [7.81, 14.59, 21.87], [5.45, 13.87, 23.05], [6.26, 11.34, 23.06], [1.49, 1.97, 11.87]], "top_of_the_easiest_route_A": [[0.76, 2.33, 0.0], [1.58, 4.86, 0.0], [3.11, 3.06, 1.25], [3.92, 0.54, 1.25], [3.11, 3.06, 24.13], [3.92, 0.54, 24.13], [0.76, 7.38, 0.0], [1.58, 9.9, 0.0], [3.11, 8.11, 1.25], [3.92, 5.59, 1.25], [3.11, 8.11, 24.13], [3.92, 5.59, 24.13], [5.45, 7.38, 0.0], [6.26, 9.9, 0.0], [7.79, 8.11, 1.25], [8.6, 5.59, 1.25], [7.79, 8.11, 24.13], [8.6, 5.59, 24.13], [5.45, 12.43, 0.0], [6.26, 14.95, 0.0], [7.79, 13.16, 1.25], [8.6, 10.64, 1.25], [7.79, 13.16, 24.13], [8.6, 10.64, 24.13], [1.58, 1.25, 2.33], [0.77, 3.77, 2.33], [3.92, 1.97, 3.51], [3.13, 4.5, 3.51], [1.57, 2.69, 4.63], [0.8, 0.17, 4.63], [3.92, 3.43, 5.79], [3.14, 0.91, 5.79], [0.8, 1.62, 6.92], [1.58, 4.15, 6.9], [3.14, 2.35, 8.09], [3.93, 4.88, 8.05], [0.8, 3.08, 9.19], [1.59, 0.54, 9.23], [3.97, 1.27, 10.34], [3.16, 3.84, 10.35], [0.75, 4.57, 11.43], [4.0, 2.71, 12.68], [3.24, 0.13, 12.63], [0.77, 4.5, 13.95], [3.07, 3.79, 14.99], [3.86, 1.26, 14.99], [0.78, 3.04, 16.13], [1.55, 0.55, 16.24], [3.1, 2.34, 17.3], [3.88, 4.86, 17.3], [0.76, 1.62, 18.48], [1.54, 4.14, 18.45], [3.89, 3.42, 19.59], [3.11, 0.91, 19.6], [1.55, 2.69, 20.75], [0.77, 0.16, 20.76], [3.9, 1.97, 21.87], [3.11, 4.5, 21.87], [0.76, 3.77, 23.05], [1.58, 1.25, 23.06], [1.58, 6.3, 2.32], [0.77, 8.82, 2.33], [3.91, 7.02, 3.5], [3.13, 9.55, 3.51], [1.57, 7.75, 4.63], [0.79, 5.22, 4.62], [3.92, 8.48, 5.78], [3.14, 5.96, 5.79], [0.8, 6.68, 6.92], [1.58, 9.19, 6.92], [3.15, 7.41, 8.07], [3.92, 9.93, 8.07], [0.8, 8.13, 9.2], [1.59, 5.59, 9.18], [3.95, 6.33, 10.37], [3.14, 8.84, 10.36], [1.61, 7.04, 11.43], [0.86, 9.54, 11.67], [3.95, 7.73, 12.69], [3.11, 5.22, 12.7], [1.5, 7.07, 13.89], [1.17, 11.11, 13.8], [3.07, 8.83, 15.0], [3.89, 6.3, 15.02], [0.76, 8.12, 16.2], [1.55, 5.58, 16.18], [3.1, 7.4, 17.31], [3.88, 9.92, 17.32], [0.76, 6.67, 18.44], [1.55, 9.18, 18.47], [3.89, 8.47, 19.6], [3.1, 5.94, 19.59], [1.55, 7.74, 20.76], [0.77, 5.22, 20.76], [3.9, 7.02, 21.87], [3.11, 9.54, 21.87], [0.76, 8.82, 23.06], [1.58, 6.3, 23.06], [6.27, 6.3, 2.32], [5.45, 8.82, 2.33], [8.6, 7.02, 3.51], [7.81, 9.54, 3.51], [6.26, 7.74, 4.62], [5.48, 5.22, 4.62], [8.61, 8.48, 5.79], [7.83, 5.96, 5.79], [5.49, 6.67, 6.91], [6.27, 9.19, 6.91], [7.84, 7.41, 8.07], [8.6, 9.94, 8.07], [5.49, 8.12, 9.19], [6.29, 5.6, 9.19], [8.63, 6.3, 10.4], [7.83, 8.83, 10.38], [6.29, 7.03, 11.46], [5.5, 9.55, 11.43], [8.58, 7.75, 12.73], [7.83, 5.24, 12.72], [6.24, 7.03, 13.95], [5.44, 9.55, 13.94], [7.78, 8.85, 15.04], [8.48, 6.34, 15.11], [5.41, 8.13, 16.18], [6.22, 5.59, 16.2], [7.77, 7.4, 17.35], [8.57, 9.91, 17.31], [5.44, 6.66, 18.48], [6.22, 9.19, 18.47], [8.58, 8.48, 19.6], [7.79, 5.95, 19.6], [6.23, 7.74, 20.76], [5.45, 5.21, 20.75], [8.58, 7.02, 21.88], [7.8, 9.54, 21.87], [5.44, 8.82, 23.05], [6.26, 6.3, 23.05], [6.27, 11.34, 2.33], [5.45, 13.87, 2.33], [8.6, 12.07, 3.51], [7.81, 14.6, 3.51], [6.26, 12.79, 4.63], [5.48, 10.27, 4.63], [8.6, 13.53, 5.78], [7.82, 11.01, 5.79], [5.48, 11.72, 6.91], [6.27, 14.24, 6.9], [7.83, 12.46, 8.07], [8.62, 14.98, 8.08], [5.5, 13.18, 9.19], [6.29, 10.65, 9.18], [8.62, 11.39, 10.34], [7.83, 13.9, 10.39], [6.28, 12.09, 11.44], [5.49, 14.61, 11.45], [8.59, 12.81, 12.72], [7.78, 10.29, 12.68], [6.28, 12.07, 13.94], [5.46, 14.61, 13.94], [7.79, 13.88, 15.04], [8.61, 11.35, 15.01], [5.46, 13.16, 16.17], [6.21, 10.64, 16.18], [7.78, 12.43, 17.31], [8.57, 14.95, 17.32], [5.44, 11.71, 18.47], [6.23, 14.23, 18.47], [8.57, 13.52, 19.6], [7.79, 11.0, 19.6], [6.24, 12.78, 20.76], [5.46, 10.26, 20.76], [8.59, 12.06, 21.87], [7.79, 14.59, 21.88], [5.44, 13.87, 23.06], [6.26, 11.34, 23.06], [1.61, 2.11, 11.59]]}, "run_times": ["search for forms and paths on the learned potential PET-MAD, 15 runs (95 to 176 atoms): 2 to 2,195 s each on 8 vCPUs (AMD EPYC, Intel Xeon).", "search for forms and paths on the learned potential PET-MAD, 2 runs (175 to 177 atoms): 1,041 to 10,201 s each on 16 vCPUs (AMD EPYC, Intel Xeon).", "force constants on the learned potential PET-MAD, from which DFT's optimiser starts, 12 runs (175 to 176 atoms): 44 to 149 s each on 8 vCPUs (AMD EPYC, Intel Xeon).", "r²SCAN relaxations of forms, paths and saddles in the DFT code, 14 runs (175 to 176 atoms): 12 to 131 s each on one H100.", "r²SCAN single point, with a search for lower electronic states, in the DFT code, 11 runs (175 to 176 atoms): 59 to 100 s each on one H100.", "PBEsol stresses of the perfect crystal, for its lattice, in the DFT code (2 atoms): 13 s on 16 vCPUs (AMD EPYC).", "PBEsol single point, with a search for lower electronic states, in the DFT code, 4 runs (175 to 176 atoms): 27 to 35 s each on one H100.", "RPBE stresses of the perfect crystal, for its lattice, in the DFT code (2 atoms): 13 s on 16 vCPUs (AMD EPYC).", "RPBE single point, with a search for lower electronic states, in the DFT code, 5 runs (175 to 176 atoms): 27 to 31 s each on one H100.", "r²SCAN single point, with a search for lower electronic states, in the DFT code (176 atoms): 61 s on one H200.", "PBEsol single point, with a search for lower electronic states, in the DFT code (176 atoms): 31 s on one H200.", "r²SCAN relaxations of forms, paths and saddles in the DFT code, 8 runs (95 to 96 atoms): 183 to 802 s each on 8 vCPUs (AMD EPYC, AMD EPYC 9755).", "r²SCAN single point, with a search for lower electronic states, in the DFT code, 8 runs (95 to 96 atoms): 676 to 1,221 s each on 8 vCPUs (AMD EPYC, AMD EPYC 9755).", "PBEsol single point, with a search for lower electronic states, in the DFT code, 4 runs (95 to 96 atoms): 238 to 472 s each on 8 vCPUs (AMD EPYC, AMD EPYC 9755).", "RPBE single point, with a search for lower electronic states, in the DFT code, 4 runs (95 to 96 atoms): 251 to 562 s each on 8 vCPUs (AMD EPYC, AMD EPYC 9755)."]}